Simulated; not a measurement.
{"material": "I4₁/amd WB(001) on R-3m Bi₂Te₃(0001)", "family": "metals on semiconductors and insulators", "design": {"substrate": "Bi2Te3", "film": "WB", "fit": 1}, "method": "One abrupt interface between two stoichiometric slabs in vacuum, at 0 K, with the film strained to the substrate. Indices are on the axes of each space group's standard setting. Each crystal was relaxed beforehand in r²SCAN+rVV10 in VASP. The learned potential PET-MAD ranked its faces and endings, and with D3 chose the arrangement, and but for magnetic metals and some other magnets set the film's thinning and inner displacements and each slab's far face, which DFT holds as they are. r²SCAN+rVV10 in our DFT code (PAW, 480 eV, dipole correction) relaxed up to 6 Å on each side of the interface, and the same atoms of each slab alone, for up to three pairs of endings. The values are those of the pair with the highest work of separation less the cost of its two cuts, which is the potential's less what the bare slabs gain in DFT. Band edges are those of the unstrained bulk crystals in HSE06, plus any spin–orbit shift, lined up by the atoms' potentials in each slab's middle, and followed to the interface along any field there. The spin–orbit shifts of Bi₂Te₃ are HSE06's own, on that build. They're how far the whole zone's edges move, against the mean potential, when the coupling is turned on.", "check_against_measurements": {"summary": "The barriers were compared with published measurements on 249 pairs, whatever face was measured and with a pair's two barriers related by its measured gap, and were 0.45 eV off for electrons and 0.53 for holes (root mean square), with the largest misses on wide gaps. Their differences between two substrates under one metal beat predicting none, though for electrons only narrowly without the gaps of over 5 eV, but those between two metals on one substrate didn't: they were 0.44 eV off against 0.38, though 70% of those measured at 0.2 eV or more had the right sign. The works were compared with those of 62 pairs, mostly from liquid drops on ceramics or glass and then raised by 28% (the median by which the solid metals' calculated surface energies exceed their liquids' measured surface tensions), and were 0.76 J/m² too high on average, most of all on nitrides, SiC and diamond, and their differences were worse than predicting none (1.04 against 0.54 J/m²). The dipole is unchecked. Where two metals' barriers were calculated to differ by 0.65 eV or more, the measured difference was typically a third of that, so a ranking of metals is the calculation's, and may not hold in real contacts. The 25 electron barriers that were calculated at 0.6 eV or less, with 1.5 eV or more for holes, were 0.5 eV too low on average. About a fifth of the library was added after this comparison: most of its magnets, ordered alloys and semimetals, every crystal of over 24 atoms, and those with Pr, Nd or a noble gas. Eleven electron barriers with those metals, seven of them Cr's, were then 0.77 eV off, or 0.43 without Cr on BN, which was 2.2 eV too low. Three more were stopped unfinished.", "properties": {"electron barrier": {"bar": "missed, with an error in a change of substrate of 0.63 eV, against a bar of 0.40 and 1.31 for predicting no change", "least_change_taken_as_resolved": "0.65 eV"}, "hole barrier": {"bar": "missed, with an error in a change of substrate of 0.80 eV, against a bar of 0.40 and 1.71 for predicting no change", "least_change_taken_as_resolved": "0.8 eV"}}, "failed": {"a barrier's change between two metals on one substrate": "an error of 0.44 eV, against a bar of 0.40 and 0.38 for predicting no change", "work of separation": "an error in a change of 1.04 J/m², against a bar of 0.45 and 0.54 for predicting no change"}}, "known_limit": "Against measurements of liquid metals on crystals with a gap, this method's works of separation did worse than predicting no change. They are those of ideal, clean faces, and can be many times the measured ones, above all on diamond, SiC and nitrides. Our DFT code often warns that a k-mesh, which is shifted off Γ, lacks the crystal's symmetry. For 107 bulk crystals with that warning, the HSE06 gaps were within 0.1 eV of VASP's. Its effect on the slabs is untested.", "warnings": ["Nothing tests how far the two crystals would react in time, or whether this interface could be grown. Other faces, endings or oxygen contents can give very different values."], "caution": "Some of these results are doubtful; see the notes after them.", "substrate": {"formula": "Bi2Te3", "space_group": "R-3m", "lattice_lengths_A": [4.393, 4.393, 31.582], "face": "(0001)", "cells_in_the_ending": 1, "outer_planes_before_relaxing": "Te, Bi at 1.7 Å", "on_the_relaxed_bare_face": "each element's outermost atom lies at a depth of 0.0 Å for Te and 1.7 Å for Bi", "hse06_gap_eV": 0.08, "r2scan_rvv10_gap_without_spin_orbit_coupling_eV": 0.72, "spin_orbit_coupling_included": true, "bare_ionisation_energy_eV": 5.3, "bare_electron_affinity_eV": 5.21}, "film": {"formula": "WB", "space_group": "I4_1/amd", "lattice_lengths_A": [3.123, 3.123, 16.836], "face": "(001)", "cells_in_the_ending": 1, "outer_planes_before_relaxing": "B, W at 0.7 Å, W at 2.5 Å", "on_the_relaxed_bare_face": "each element's outermost atom lies at a depth of 0.0 Å for B and 0.5 Å for W", "note": "The lattice lengths are the unstrained crystal's, and the bare levels the strained film's.", "bare_work_function_eV": 4.67}, "fit": "5 cells of WB(001) on 3 of Bi₂Te₃(0001), with [1-10] along [1-210], in 50.1 Å² and 105 atoms; the film is strained by +3.4% and −0.5% in the plane and −0.8% along its normal", "values": {"electron_barrier_eV": null, "hole_barrier_eV": null, "work_of_separation_J_per_m2": 0.82, "shortest_distance_across_A": 2.6, "interface_dipole_eV": null}, "standard_errors": {"electron_barrier_eV": null, "hole_barrier_eV": null, "interface_dipole_eV": null}, "definitions": {"electron_barrier_eV": "The substrate's conduction edge less the Fermi level.", "hole_barrier_eV": "The Fermi level less the substrate's valence edge.", "work_of_separation_J_per_m2": "The energy to part the interface into two relaxed slabs, with the film still strained.", "shortest_distance_across_A": "The shortest distance between an atom of the substrate and one of the film.", "interface_dipole_eV": "How far joining raises the film's levels against the substrate's, from where a common vacuum level puts them.", "standard_errors": "Rough allowances for tied endings, a field in a slab, charge in r²SCAN's bands or a semimetal's gap on the k-mesh. They aren't statistical, and leave out the method's own error."}, "search": ["the learned potential PET-MAD, with D3's dispersion, relaxed 32 placings, and has a work of separation of 0.69 J/m² for this one", "Bi₂Te₃ ends, before relaxing and in one cell of its face, in Te, Bi at 1.7 Å", "WB ends, before relaxing and in one cell of its face, in B, W at 0.7 Å, W at 2.5 Å"], "other_endings": [], "bonding": "shortest distance across 2.60 Å (B–Te, the film's atom first); contacts within 1.17 times their covalent radii and 0.7 Å of both atoms' shortest: W–Te 8.0 per nm² at 2.85–3.00 Å", "structure": {"cell_A": [[4.393, 0.0, 0.0], [-2.197, 11.414, 0.0], [0.0, 0.0, 56.0]], "symbols": "Te Bi Te Bi Te Te Bi Te Bi Te Te Bi Te Bi Te Te Bi Te Bi Te Te Bi Te Bi Te Te Bi Te Bi Te Te Bi Te Bi Te Te Bi Te Bi Te Te Bi Te Bi Te B W W B B W W B B W W B B W W B B W W B B W W B B W W B B W W B B W W B B W W B B W W B B W W B B W W B B W W B B W W B", "substrate_atoms": 45, "positions_from_the_learned_potential_A": [[0.01, 0.0, 6.94], [2.2, 1.27, 8.65], [0.0, 2.54, 10.71], [0.0, 0.0, 12.75], [2.2, 1.27, 14.47], [0.0, 2.54, 17.48], [2.2, 3.8, 19.2], [2.2, 1.27, 21.24], [0.0, 2.54, 23.28], [2.2, 3.8, 24.99], [2.2, 1.27, 28.01], [-0.0, 2.54, 29.73], [2.05, 11.4, 31.87], [2.16, 1.22, 33.86], [-0.31, 2.68, 35.6], [2.2, 3.81, 6.94], [0.01, 5.08, 8.65], [2.2, 6.34, 10.71], [2.2, 3.8, 12.75], [-0.0, 5.07, 14.47], [2.2, 6.34, 17.48], [-0.0, 7.61, 19.2], [-0.0, 5.07, 21.24], [2.2, 6.34, 23.28], [-0.0, 7.61, 24.99], [0.0, 5.07, 28.01], [2.2, 6.34, 29.73], [2.17, 3.82, 31.9], [-0.3, 5.14, 33.85], [2.12, 6.41, 35.92], [0.01, 7.61, 6.94], [2.2, 8.88, 8.65], [0.0, 10.15, 10.71], [0.0, 7.61, 12.75], [2.2, 8.88, 14.47], [0.0, 10.15, 17.48], [2.2, 11.41, 19.2], [2.2, 8.88, 21.24], [0.0, 10.15, 23.28], [2.2, 11.41, 24.99], [2.2, 8.88, 28.01], [-0.0, 10.15, 29.73], [0.14, 7.64, 31.71], [2.26, 8.79, 33.74], [0.25, 10.06, 35.52], [0.99, 2.96, 49.06], [3.19, 2.96, 48.58], [0.99, 2.96, 46.77], [0.99, 5.25, 46.15], [-0.11, 4.1, 45.07], [2.09, 4.1, 44.38], [-0.1, 4.11, 42.63], [2.09, 4.1, 41.95], [0.99, 5.25, 40.87], [3.2, 5.23, 40.23], [1.02, 5.24, 38.42], [3.24, 5.22, 37.95], [0.99, 7.53, 49.06], [-1.21, 7.53, 48.58], [0.99, 7.53, 46.77], [0.99, 9.81, 46.15], [-0.11, 8.67, 45.07], [2.09, 8.67, 44.38], [-0.11, 8.67, 42.63], [2.08, 8.67, 41.94], [0.98, 9.82, 40.87], [-1.22, 9.8, 40.23], [0.94, 9.84, 38.32], [-1.26, 9.81, 37.95], [3.19, 5.25, 49.06], [0.99, 5.25, 48.58], [3.19, 5.25, 46.77], [-1.21, 7.53, 46.15], [2.09, 6.39, 45.07], [-0.11, 6.39, 44.38], [2.09, 6.39, 42.63], [-0.11, 6.39, 41.94], [-1.21, 7.53, 40.87], [0.98, 7.54, 40.23], [-1.23, 7.52, 38.4], [0.94, 7.56, 37.96], [3.19, 0.68, 49.06], [0.99, 0.68, 48.58], [3.19, 0.68, 46.77], [3.19, 2.96, 46.15], [2.09, 1.82, 45.07], [-0.11, 1.82, 44.38], [2.09, 1.82, 42.63], [-0.1, 1.82, 41.94], [3.2, 2.96, 40.87], [1.0, 2.97, 40.24], [3.24, 2.94, 38.34], [1.05, 2.97, 37.96], [-1.21, 9.81, 49.06], [0.99, 9.81, 48.58], [-1.2, 9.81, 46.77], [0.99, 0.68, 46.15], [2.09, 10.95, 45.07], [-0.11, 10.95, 44.38], [2.09, 10.95, 42.63], [-0.11, 10.95, 41.94], [0.99, 0.68, 40.86], [3.19, 0.68, 40.24], [0.99, 0.68, 38.44], [3.18, 0.68, 37.98]], "relaxed_positions_A": [[0.01, 0.0, 6.94], [2.2, 1.27, 8.65], [0.0, 2.54, 10.71], [0.0, 0.0, 12.75], [2.2, 1.27, 14.47], [0.0, 2.54, 17.48], [2.2, 3.8, 19.2], [2.2, 1.27, 21.24], [0.0, 2.54, 23.28], [2.2, 3.8, 24.99], [2.2, 1.27, 28.01], [0.0, 2.54, 29.73], [2.08, 11.45, 31.81], [2.24, 1.2, 33.81], [-0.24, 2.58, 35.63], [2.2, 3.81, 6.94], [0.01, 5.08, 8.65], [2.2, 6.34, 10.71], [2.2, 3.8, 12.75], [0.0, 5.07, 14.47], [2.2, 6.34, 17.48], [0.0, 7.61, 19.2], [0.0, 5.07, 21.24], [2.2, 6.34, 23.28], [0.0, 7.61, 24.99], [0.0, 5.07, 28.01], [2.2, 6.34, 29.73], [2.25, 3.82, 31.84], [-0.23, 5.05, 33.89], [2.23, 6.42, 35.9], [0.01, 7.61, 6.94], [2.2, 8.88, 8.65], [0.0, 10.15, 10.71], [0.0, 7.61, 12.75], [2.2, 8.88, 14.47], [0.0, 10.15, 17.48], [2.2, 11.41, 19.2], [2.2, 8.88, 21.24], [0.0, 10.15, 23.28], [2.2, 11.41, 24.99], [2.2, 8.88, 28.01], [0.0, 10.15, 29.73], [0.1, 7.61, 31.75], [2.18, 8.74, 33.78], [0.17, 10.05, 35.52], [0.98, 2.96, 49.06], [3.18, 2.96, 48.58], [0.99, 2.96, 46.78], [0.98, 5.24, 46.16], [-0.11, 4.1, 45.07], [2.08, 4.1, 44.39], [-0.11, 4.11, 42.64], [2.09, 4.1, 41.95], [0.99, 5.25, 40.87], [3.19, 5.24, 40.23], [1.01, 5.24, 38.38], [3.22, 5.22, 37.99], [0.98, 7.53, 49.06], [-1.21, 7.53, 48.58], [0.99, 7.53, 46.78], [0.98, 9.81, 46.16], [-0.11, 8.67, 45.07], [2.08, 8.67, 44.39], [-0.12, 8.67, 42.64], [2.08, 8.67, 41.94], [0.98, 9.81, 40.87], [-1.22, 9.8, 40.24], [0.93, 9.83, 38.27], [-1.27, 9.82, 38.01], [3.18, 5.24, 49.06], [0.98, 5.24, 48.58], [3.18, 5.24, 46.78], [-1.21, 7.53, 46.16], [2.08, 6.39, 45.07], [-0.11, 6.38, 44.39], [2.08, 6.39, 42.63], [-0.11, 6.39, 41.94], [-1.22, 7.52, 40.87], [0.98, 7.54, 40.24], [-1.23, 7.52, 38.36], [0.95, 7.53, 37.99], [3.18, 0.68, 49.06], [0.98, 0.68, 48.58], [3.18, 0.68, 46.78], [3.18, 2.96, 46.16], [2.08, 1.82, 45.07], [-0.11, 1.82, 44.39], [2.08, 1.81, 42.63], [-0.11, 1.82, 41.94], [3.19, 2.96, 40.87], [0.99, 2.97, 40.24], [3.23, 2.94, 38.3], [1.04, 2.96, 38.02], [-1.21, 9.81, 49.06], [0.98, 9.81, 48.58], [-1.21, 9.81, 46.78], [0.98, 0.68, 46.16], [2.08, 10.95, 45.07], [-0.11, 10.95, 44.39], [2.08, 10.95, 42.63], [-0.11, 10.94, 41.94], [0.98, 0.68, 40.87], [3.18, 0.68, 40.23], [0.98, 0.68, 38.42], [3.18, 0.68, 37.99]], "largest_force_eV_per_A": 0.053}, "notes_on_the_results": {"warnings": ["Spin–orbit coupling may close or invert Bi₂Te₃'s gap, so its edges may be out by a few tenths of an eV.", "The Fermi level has reached r²SCAN's own conduction band, whose carriers hold it back, so the barriers are less sure. The edges are read just behind the relaxed atoms.", "The comparison with measurements had no search of the whole zone, and took every spin–orbit shift from r²SCAN, so it doesn't test how the edges of Bi₂Te₃ are found here."], "why_null": "Values of electron_barrier_eV, hole_barrier_eV and interface_dipole_eV that aren't known to be sound are left out."}, "run_times": ["structure search with the learned potential PET-MAD and D3 (105 atoms): 96 s on 16 vCPUs (AMD EPYC).", "r²SCAN+rVV10 potentials and edges of a bulk crystal in our DFT code (5 atoms): 7 s on 16 vCPUs (AMD EPYC).", "HSE06 band edges of a bulk crystal in our DFT code (5 atoms): 10 s on 16 vCPUs (AMD EPYC).", "r²SCAN+rVV10 relaxation of a slab in our DFT code, 3 runs (45 to 105 atoms): 24 to 615 s each on 16 vCPUs (AMD EPYC, Intel Xeon).", "r²SCAN+rVV10 single point of a slab in our DFT code, 3 runs (45 to 105 atoms): 74 to 747 s each on 16 vCPUs (AMD EPYC, Intel Xeon).", "HSE06 band edges of Bi₂Te₃, at listed points and over the zone, in our DFT code (5 atoms): 14 s on 16 vCPUs (AMD EPYC).", "HSE06 band edges of Bi₂Te₃ over the zone, without and with spin–orbit coupling, each started from r²SCAN, in our DFT code (5 atoms): 174 s on 16 vCPUs (Intel Xeon)."]}